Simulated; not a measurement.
{"material": "P-6m2 InSe(0001) on F-43m BAs(111)B", "family": "junctions of semiconductors and insulators", "design": {"substrate": "BAs", "film": "InSe P-6m2", "fit": 1}, "method": "One abrupt interface between two stoichiometric slabs in vacuum, at 0 K, with the film strained to the substrate. Indices are on the axes of each space group's standard setting. Each crystal was relaxed beforehand in r²SCAN+rVV10 in VASP. The learned potential PET-MAD ranked its faces and endings, and with D3 chose the arrangement, and but for magnetic metals and some other magnets set the film's thinning and inner displacements and each slab's far face, which DFT holds as they are. r²SCAN+rVV10 in our DFT code (PAW, 480 eV, dipole correction) relaxed up to 6 Å on each side of the interface, and the same atoms of each slab alone, for up to three pairs of endings. The values are those of the pair with the highest work of separation less the cost of its two cuts, which is the potential's less what the bare slabs gain in DFT. Band edges are those of the unstrained bulk crystals in HSE06, plus any spin–orbit shift, lined up by the atoms' potentials in each slab's middle, and followed to the interface along any field there. The spin–orbit shifts of BAs and InSe are from r²SCAN in VASP. For InSe, VASP's first run ended with a residual of over 0.02 in its density, so the shifts are a second's, which left the kinetic energy's density unmixed. A bare slab's levels follow its field only until a band edge reaches the Fermi level, but the dipole follows it all the way, as the joined cell's levels do.", "check_against_measurements": {"summary": "The valence offsets were compared with published measurements on 103 pairs, whatever face was measured, and the conduction offsets on 40, many of them derived from measured gaps. They were 0.91 and 0.93 eV off (root mean square). Half of the valence offsets were within 0.38 eV, but 19 missed by over 1 eV, and the worst by 3.9 eV. Sorted afterwards, those with a face that is said to be made neutral by a partly filled plane, or with a warning of a field, did no better than predicting no change, and those with a gap of over 6 eV were about 1.2 eV off. The work and the dipole are unchecked. About a fifth of the library was added after this comparison: most of its magnets, ordered alloys and semimetals, every crystal of over 24 atoms, and those with Pr, Nd or a noble gas.", "properties": {"valence offset": {"bar": "missed, with a mean error in a change of 0.92 eV, against a bar of 0.35 and 1.76 for predicting no change", "least_change_taken_as_resolved": "0.95 eV"}, "conduction offset": {"bar": "missed, with a mean error in a change of 0.70 eV, against a bar of 0.35 and 1.42 for predicting no change", "least_change_taken_as_resolved": "0.95 eV"}}}, "known_limit": "Our DFT code often warns that a k-mesh, which is shifted off Γ, lacks the crystal's symmetry. For 107 bulk crystals with that warning, the HSE06 gaps were within 0.1 eV of VASP's. Its effect on the slabs is untested.", "warnings": ["Nothing tests how far the two crystals would react in time, or whether this interface could be grown. Other faces, endings or oxygen contents can give very different values."], "caution": "Some of these results are doubtful; see the notes after them.", "substrate": {"formula": "BAs", "space_group": "F-43m", "lattice_lengths_A": [4.78, 4.78, 4.78], "face": "(111)B", "cells_in_the_ending": 4, "outer_planes_before_relaxing": "As₃, B₄ at 0.7 Å, As₄ at 2.8 Å", "on_the_relaxed_bare_face": "each element's outermost atom lies at a depth of 0.0 Å for As and 1.0 Å for B", "hse06_gap_eV": 1.75, "r2scan_rvv10_gap_without_spin_orbit_coupling_eV": 1.34, "spin_orbit_coupling_included": true, "bare_ionisation_energy_eV": null, "bare_electron_affinity_eV": null}, "film": {"formula": "InSe", "space_group": "P-6m2", "lattice_lengths_A": [4.026, 4.026, 16.891], "face": "(0001)", "cells_in_the_ending": 1, "outer_planes_before_relaxing": "Se, In at 1.3 Å", "on_the_relaxed_bare_face": "each element's outermost atom lies at a depth of 0.0 Å for Se and 1.3 Å for In", "note": "The lattice lengths are the unstrained crystal's, and the bare levels the strained film's.", "hse06_gap_eV": 1.11, "r2scan_rvv10_gap_without_spin_orbit_coupling_eV": 0.79, "spin_orbit_coupling_included": true, "bare_ionisation_energy_eV": 5.62, "bare_electron_affinity_eV": 4.51}, "fit": "3 cells of InSe(0001) on 4 of BAs(111)B, with [1-100] along [10-1], in 39.6 Å² and 112 atoms; the film is strained by −3.0% and −3.0% in the plane and +2.1% along its normal", "values": {"valence_offset_eV": -0.3, "conduction_offset_eV": -0.95, "work_of_separation_J_per_m2": 0.24, "shortest_distance_across_A": 3.66, "interface_dipole_eV": -0.21, "alignment": "staggered (type II), with the lower conduction edge in InSe and the higher valence edge in BAs"}, "standard_errors": {"valence_offset_eV": 0.07, "conduction_offset_eV": 0.07, "interface_dipole_eV": 0.07}, "definitions": {"valence_offset_eV": "The film's valence edge less the substrate's.", "conduction_offset_eV": "The film's conduction edge less the substrate's.", "work_of_separation_J_per_m2": "The energy to part the interface into two relaxed slabs, with the film still strained.", "shortest_distance_across_A": "The shortest distance between an atom of the substrate and one of the film.", "interface_dipole_eV": "How far joining raises the film's levels against the substrate's, from where a common vacuum level puts them.", "standard_errors": "Rough allowances for tied endings, a field in a slab, charge in r²SCAN's bands or a semimetal's gap on the k-mesh. They aren't statistical, and leave out the method's own error."}, "search": ["the learned potential PET-MAD, with D3's dispersion, relaxed 32 placings of 2 pairs of endings, and has a work of separation of 0.32 J/m² for this one", "BAs(111)B is made neutral by a partly filled outer plane, and ends, before relaxing and in 4 cells of its face, in As₃, B₄ at 0.7 Å, As₄ at 2.8 Å", "InSe ends, before relaxing and in one cell of its face, in Se, In at 1.3 Å"], "other_endings": ["in the same DFT with BAs ending in B, As₄ at 2.1 Å, B₄ at 2.8 Å, which ranks 0.11 J/m² behind: valence offset −0.49 eV, conduction offset −1.13 eV, dipole −0.18 eV and work of separation 0.23 J/m², with a bare ionisation energy of 5.32 eV for BAs and Se–B nearest across (its joined cell's furthest atom, of B, moved 2.34 Å; less sure, for states deep in a bare slab's gap, a rearranged joined cell and a rearranged bare slab)"], "bonding": "shortest distance across 3.66 Å (Se–As, the film's atom first); contacts within 1.17 times their covalent radii and 0.7 Å of both atoms' shortest: none", "structure": {"cell_A": [[6.761, 0.0, 0.0], [-3.38, 5.855, 0.0], [0.0, 0.0, 69.12]], "symbols": "As B B B B As As As As B B B B As As As As B B B B As As As As B B B B As As As As B B B B As As As As B B B B As As As As B B B B As As As As B B B B As As As Se In In Se Se In In Se Se In In Se Se In In Se Se In In Se Se In In Se Se In In Se Se In In Se Se In In Se Se In In Se Se In In Se Se In In Se", "substrate_atoms": 64, "positions_from_the_learned_potential_A": [[-1.66, 2.96, 6.51], [1.71, 4.9, 8.29], [3.59, 2.07, 8.0], [-1.67, 4.65, 8.06], [-0.21, 2.08, 8.01], [5.05, 2.94, 9.15], [0.04, 0.03, 8.52], [1.7, 2.93, 8.52], [3.38, 0.03, 8.52], [0.0, 0.01, 10.72], [5.07, 2.92, 11.07], [3.38, 0.02, 10.72], [1.69, 2.92, 10.74], [0.02, 3.93, 11.5], [1.69, 0.97, 11.44], [3.36, 3.92, 11.49], [5.07, 0.94, 11.5], [1.69, 0.98, 13.56], [0.0, 3.9, 13.56], [5.07, 0.98, 13.56], [3.38, 3.9, 13.56], [1.69, 4.88, 14.25], [3.38, 1.95, 14.25], [-1.69, 4.88, 14.25], [0.0, 1.95, 14.25], [3.38, 1.95, 16.32], [1.69, 4.88, 16.32], [0.0, 1.95, 16.32], [-1.69, 4.88, 16.32], [0.0, 0.0, 17.01], [-1.69, 2.93, 17.01], [3.38, -0.0, 17.01], [1.69, 2.93, 17.01], [-1.69, 2.93, 19.08], [-0.0, 0.0, 19.08], [1.69, 2.93, 19.08], [3.38, -0.0, 19.08], [1.69, 0.98, 19.77], [0.0, 3.9, 19.77], [5.07, 0.98, 19.77], [3.38, 3.9, 19.77], [0.0, 3.9, 21.84], [1.69, 0.98, 21.84], [3.38, 3.9, 21.84], [5.07, 0.98, 21.84], [3.38, 1.95, 22.53], [1.69, 4.88, 22.53], [0.0, 1.95, 22.53], [-1.69, 4.88, 22.53], [1.69, 4.88, 24.64], [3.38, 1.95, 24.49], [-1.7, 4.88, 24.64], [-0.0, 1.94, 24.64], [5.03, 2.9, 25.3], [3.38, 5.85, 25.34], [1.72, 2.9, 25.3], [3.38, 0.04, 25.3], [3.37, 5.85, 27.38], [4.29, 2.48, 27.18], [3.37, 0.88, 27.18], [2.45, 2.48, 27.18], [1.64, 0.95, 28.35], [3.37, 3.94, 28.35], [5.1, 0.95, 28.34], [-1.11, 1.96, 62.61], [4.52, 0.01, 61.28], [4.51, 0.02, 58.5], [-1.12, 1.97, 57.17], [3.39, 1.95, 53.99], [-1.12, 1.95, 52.65], [-1.12, 1.96, 49.87], [3.38, 1.96, 48.54], [-1.12, 1.96, 45.36], [4.51, 0.01, 44.03], [4.51, 0.02, 41.25], [-1.12, 1.97, 39.91], [3.39, 1.95, 36.73], [-1.11, 1.96, 35.4], [-1.1, 1.99, 32.61], [3.4, 1.95, 31.32], [2.27, 3.92, 62.61], [1.14, 1.97, 61.28], [1.13, 1.97, 58.5], [2.26, 3.92, 57.17], [0.01, 3.91, 53.99], [2.27, 3.91, 52.65], [2.26, 3.91, 49.87], [0.0, 3.91, 48.54], [2.26, 3.91, 45.36], [1.13, 1.96, 44.03], [1.13, 1.97, 41.25], [2.26, 3.92, 39.91], [0.01, 3.91, 36.73], [2.26, 3.9, 35.4], [2.23, 3.89, 32.61], [0.02, 3.9, 31.21], [2.27, 0.01, 62.61], [-2.24, 3.92, 61.28], [-2.25, 3.92, 58.5], [2.26, 0.02, 57.17], [0.01, 0.0, 53.99], [2.27, 0.0, 52.65], [2.26, 0.01, 49.87], [0.0, 0.01, 48.54], [2.26, 0.01, 45.36], [-2.25, 3.91, 44.03], [-2.25, 3.92, 41.25], [2.26, 0.02, 39.91], [0.01, 0.0, 36.73], [-1.11, 5.85, 35.4], [-1.08, 5.83, 32.61], [-3.36, 5.85, 31.35]], "relaxed_positions_A": [[-1.66, 2.96, 6.51], [1.71, 4.9, 8.29], [3.59, 2.07, 8.0], [-1.67, 4.65, 8.06], [-0.21, 2.08, 8.01], [5.05, 2.94, 9.15], [0.04, 0.03, 8.52], [1.7, 2.93, 8.52], [3.38, 0.03, 8.52], [0.0, 0.01, 10.72], [5.07, 2.92, 11.07], [3.38, 0.02, 10.72], [1.69, 2.92, 10.74], [0.02, 3.93, 11.5], [1.69, 0.97, 11.44], [3.36, 3.92, 11.49], [5.07, 0.94, 11.5], [1.69, 0.98, 13.56], [0.0, 3.9, 13.56], [5.07, 0.98, 13.56], [3.38, 3.9, 13.56], [1.69, 4.88, 14.25], [3.38, 1.95, 14.25], [-1.69, 4.88, 14.25], [0.0, 1.95, 14.25], [3.38, 1.95, 16.32], [1.69, 4.88, 16.32], [0.0, 1.95, 16.32], [-1.69, 4.88, 16.32], [0.0, 0.0, 17.01], [-1.69, 2.93, 17.01], [3.38, 0.0, 17.01], [1.69, 2.93, 17.01], [-1.69, 2.93, 19.08], [0.0, 0.0, 19.08], [1.69, 2.93, 19.08], [3.38, 0.0, 19.08], [1.69, 0.98, 19.77], [0.0, 3.9, 19.77], [5.07, 0.98, 19.77], [3.38, 3.9, 19.77], [0.0, 3.9, 21.84], [1.69, 0.98, 21.84], [3.38, 3.9, 21.84], [5.07, 0.98, 21.84], [3.38, 1.95, 22.53], [1.69, 4.88, 22.53], [0.0, 1.95, 22.53], [-1.69, 4.88, 22.53], [1.7, 4.88, 24.65], [3.38, 1.95, 24.48], [-1.7, 4.88, 24.64], [-0.0, 1.94, 24.65], [5.02, 2.9, 25.28], [3.38, 5.85, 25.37], [1.74, 2.9, 25.28], [3.38, 0.05, 25.28], [3.4, 5.85, 27.43], [4.26, 2.47, 27.16], [3.38, 0.93, 27.16], [2.48, 2.47, 27.16], [1.65, 0.96, 28.42], [3.37, 3.94, 28.42], [5.1, 0.96, 28.43], [-1.11, 1.96, 62.83], [4.52, 0.01, 61.5], [4.51, 0.02, 58.72], [-1.12, 1.97, 57.39], [3.39, 1.95, 54.2], [-1.12, 1.95, 52.87], [-1.12, 1.96, 50.09], [3.38, 1.96, 48.76], [-1.12, 1.96, 45.58], [4.51, 0.01, 44.25], [4.51, 0.02, 41.47], [-1.12, 1.97, 40.13], [3.39, 1.95, 36.95], [-1.11, 1.96, 35.62], [-1.1, 1.98, 32.84], [3.39, 1.95, 31.55], [2.27, 3.91, 62.83], [1.14, 1.96, 61.5], [1.13, 1.97, 58.72], [2.26, 3.92, 57.39], [0.01, 3.9, 54.2], [2.26, 3.9, 52.87], [2.26, 3.91, 50.09], [0.0, 3.91, 48.76], [2.26, 3.91, 45.58], [1.13, 1.96, 44.25], [1.13, 1.97, 41.47], [2.26, 3.92, 40.13], [0.01, 3.9, 36.95], [2.26, 3.9, 35.62], [2.24, 3.9, 32.84], [0.01, 3.9, 31.45], [2.27, 0.01, 62.83], [-2.24, 3.91, 61.5], [-2.25, 3.92, 58.72], [2.26, 0.02, 57.39], [0.01, -0.0, 54.2], [2.26, -0.0, 52.87], [2.26, 0.0, 50.09], [0.0, 0.0, 48.76], [2.26, 0.01, 45.58], [-2.25, 3.91, 44.25], [-2.25, 3.92, 41.47], [2.26, 0.02, 40.13], [0.01, -0.0, 36.95], [-1.11, 5.85, 35.62], [-1.1, 5.83, 32.84], [-3.37, 5.85, 31.55]], "largest_force_eV_per_A": 0.05}, "notes_on_the_results": {"warnings": ["The slab of BAs carries a field, by which its levels are put 0.49 eV higher at the interface than in its middle. The values are less sure for that.", "Alone, the slab of BAs has states deep in its gap, as a face that isn't fully reconstructed does. Its bare levels, the dipole and the work may therefore be far from a real surface's, and so may the line-up where the crystals hardly bond.", "The joined cell has next to no gap in r²SCAN, so the offsets depend on how the states there are filled."], "why_null": "Values of bare_ionisation_energy_eV and bare_electron_affinity_eV that aren't known to be sound are left out."}, "run_times": ["structure search with the learned potential PET-MAD and D3 (112 atoms): 326 s on 16 vCPUs (AMD EPYC).", "r²SCAN+rVV10 potentials and edges of a bulk crystal in our DFT code, 2 runs (2 to 8 atoms): 4 to 7 s each on 16 vCPUs (AMD EPYC).", "HSE06 band edges of a bulk crystal in our DFT code, 2 runs (2 to 8 atoms): 8 to 10 s each on 16 vCPUs (AMD EPYC, Intel Xeon).", "r²SCAN+rVV10 relaxation of a slab in our DFT code, 5 runs (48 to 112 atoms): 51 to 872 s each on 16 vCPUs (AMD EPYC, Intel Xeon).", "r²SCAN+rVV10 single point of a slab in our DFT code, 5 runs (48 to 112 atoms): 27 to 230 s each on 16 vCPUs (AMD EPYC).", "HSE06 band edges of BAs, at listed points and over the zone, in our DFT code (2 atoms): 9 s on 16 vCPUs (AMD EPYC).", "HSE06 band edges of InSe, at listed points and over the zone, in our DFT code (8 atoms): 28 s on 16 vCPUs (Intel Xeon)."]}